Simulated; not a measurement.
{"formula": "Ca5MnN5", "space_group": "Pbcm", "property": "Bader charges", "method": {"name": "r²SCAN, with Bader's analysis of the density", "program": "our DFT code", "known_error": "In our tests on over 100 crystals, our DFT code's and VASP's mean charges of an element differed by 0.01 e in the median, and by about 0.3 e at most, in perchlorates, where our DFT code's match a calculation with all the electrons."}, "notes": ["Sites are numbered by element in the order of the structure's list, and are given only where an element's atoms differ by 0.05 e or more.", "A Bader charge is not an oxidation state: in a salt it's usually smaller, and in an alloy it also counts how the atoms share the space.", "Our own script averages the atoms' charges, and gives any maximum of the density on a bond between two like atoms of a non-metal or metalloid to those atoms.", "The remaining notes are on the crystal's structure and ground state.", "r²SCAN can choose the wrong magnetic order, or give one to a crystal that really has none."], "caution": "The crystal's structure or ground state is in some doubt; see the notes after the results.", "structure": {"cell": {"a": 5.971, "b": 16.453, "c": 6.74}, "sites": [["Ca", "4c", 0.0479, 0.25, 0], ["Ca", "4d", 0.1909, 0.0812, 0.25], ["Ca", "4d", 0.4862, 0.7366, 0.25], ["Ca", "8e", 0.2887, 0.5736, 0.0098], ["Mn", "4d", 0.2936, 0.4065, 0.25], ["N", "4d", 0.0212, 0.4477, 0.25], ["N", "4d", 0.1319, 0.6742, 0.25], ["N", "4d", 0.4879, 0.4892, 0.25], ["N", "8e", 0.3644, 0.1544, 0.5333]], "relaxed_in": "r²SCAN", "starting_structure": "a guess, made by putting other elements into another crystal's structure, and relaxing or resizing it with learned potentials"}, "values": {"mean_charges_e": {"Ca": 1.43, "Mn": 1.51, "N": -1.73}, "charges_of_unlike_sites_e": {"N1": -1.63, "N2": -2.04, "N3": -1.62, "N4": -1.68}, "mean_basin_volumes_Å3": {"Ca": 13.1, "Mn": 8.7, "N": 18.3}}, "ground_state": {"method": "r²SCAN", "program": "our DFT code", "energy_above_hull_meV_per_atom": 0, "magnetic_order": "antiferromagnetic"}, "notes_on_the_results": {"notes": ["The remaining notes are on the crystal's structure and ground state.", "Without a U, the gap in r²SCAN of a compound with moments on an open d shell can be several times too narrow."]}, "run_times": {"this_property": ["Our DFT code, r²SCAN single point with Bader charges (44 atoms, 60 k-points, spin-polarised): 2.0 min on 16 vCPUs (AMD EPYC)."]}}